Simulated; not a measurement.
{"formula": "Fr3IrH6", "space_group": "Fm-3m", "property": "effective masses", "method": {"name": "r²SCAN without spin–orbit coupling or phonons, as the bare bands' conductivity masses, averaged over each edge's carriers at 300 K", "program": "The DFT code and BoltzTraP2 26.3.1"}, "notes": ["The distance to the next band is the least at one k-point, among the states within 0.1 eV of the edge.", "Spin–orbit coupling on its heavy atoms can change the masses markedly.", "Spin–orbit coupling splits a degenerate valence top, and in our tests on nine cubic crystals made the holes' density-of-states mass 1.8 times lighter.", "The remaining notes are on the crystal's structure and ground state.", "Nearly all the compounds of Fr from which the hull is built are copies of like elements' compounds, so a missing competing phase is likelier than usual.", "The gap in r²SCAN is typically 20 to 30% too narrow, by our tests.", "With spin–orbit coupling a gap in r²SCAN is usually too narrow, so it needn't be nearer the real one than the gap without."], "caution": "Some of these results are doubtful; see the notes after them.", "values": {"electron_mass_mₑ": 0.6, "electron_density_of_states_mass_mₑ": 1.2, "effective_density_of_conduction_states_at_300_K_per_cm3": 3.4e+19, "conduction_bottom_at": "Γ", "distance_to_the_next_conduction_band_eV": 0.0, "hole_mass_mₑ": 17, "hole_density_of_states_mass_mₑ": 23, "effective_density_of_valence_states_at_300_K_per_cm3": 2.8e+21, "valence_top_at": "Γ", "distance_to_the_next_valence_band_eV": 0.0}, "structure": {"cell": {"a": 9.285}, "sites": [["Fr", "4a", 0, 0, 0], ["Fr", "8c", 0.25, 0.25, 0.25], ["Ir", "4b", 0.5, 0.5, 0.5], ["H", "24e", 0.319, 0, 0]], "relaxed_in": "r²SCAN", "starting_structure": "a guess, made by putting other elements into another crystal's structure, with its cell estimated from like compounds, by learned potentials and a fit to DFT's volumes"}, "ground_state": {"method": "r²SCAN", "program": "dft", "energy_above_hull_meV_per_atom": 0, "magnetic_order": "none"}, "notes_on_the_results": {"notes": ["Two bands meet at the conduction bottom, to within 5 meV.", "Three bands meet at the valence top, to within 5 meV."], "on_the_method": {"known_error": "We have no test on bands as narrow as its holes', whose masses depend strongly on the functional, and whose real carriers often hop as small polarons."}}, "run_times": {"this_property": ["r²SCAN single point with band energies, 3 runs (10 atoms, 4×4×4 k-mesh): from 9 s (bands at 20 k-points) to 27 s (bands at 96 k-points) on 4 vCPUs (Intel Xeon), summing to 49 s.", "r²SCAN single point with band energies, 3 runs (10 atoms, 4×4×4 k-mesh): from 13 s (bands at 181 k-points) to 18 s (bands at 320 k-points) on 16 vCPUs (Intel Xeon), summing to 45 s.", "BoltzTraP2, band interpolation and Boltzmann transport (10 atoms, 6 bands, 354 irreducible k-points): 13 s on 4 vCPUs (AMD EPYC).", "Together these used 16 vCPU-minutes."]}}